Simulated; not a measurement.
{"film": "amorphous InGaZnO₄ (cooled at 270 K/ps)", "defect": "an oxygen vacancy", "series": "Oxygen vacancies in amorphous InGaZnO₄ (cooled at 270 K/ps), from site to site", "method": "Plane-wave PAW DFT in our DFT code, at the one k-point (¼, ¼, ¼) and at the film's own fixed lattice. r²SCAN found the structures, with the middle of a smooth cutoff at 330 eV in the searches and then at 540 eV. HSE06, DD-PBE0 and HISS are single points at those structures, at 510 eV. DD-PBE0 has 1/ε∞ = 0.279 of exact exchange, by the film's calculated ε∞, and HISS is a double range-separated hybrid. An even number of electrons was relaxed without spin, and then tested for a lower magnetic state in r²SCAN, but in the hybrids only at saddles with a narrow gap. \"HSE06, relaxed\" is no single point, but has each structure converged again in HSE06. At each charge DFT relaxed starting structures about the site, and for a full shell that stayed there a learned potential proposed more. The lowest form at the site was taken, which needn't be the lowest in the cell. Where hops were searched, it then settled, step by step, into any lower minimum that it reaches with its electrons kept, either over less than 0.2 eV or, if that minimum is no hop away, by a way no higher than its lowest hop. Values are for the settled form unless they say otherwise. A vacancy lies at that O site of the perfect film which is left over when all O are matched to those by the least movement, so it can move while trapped electrons stay on some of the same metals. An ionised one often settles at another site, and its main level then includes that move. Annealing, which wasn't done, would let an ionised one find lower sites and the glass close up further about it, and so raise its levels. A hop moves an O or H by over 1.5 Å to another site, or changes what an H is bonded to. It keeps any trapped electrons at every minimum and saddle on its way, and in r²SCAN has a barrier back of at least 0.15 eV. Its barrier is r²SCAN's highest saddle over the start, with no zero-point energy or correction for images. Where it has several, those within 0.1 eV of that one were tested too, and some lower ones, as where its prefactor is large. Its rate adds the waiting time over any of them that lengthens the wait by a quarter or more in some method. An untested one may still be the slowest. A rate is along that one way, and counts no time in any minimum but the start. A hop's end may fall further. A single hop may be undone, so these aren't the activation energies of diffusion. Climbing-image nudged elastic bands (NEBs) ran towards the likeliest neighbouring minima. A saddle was sought at each hump, and any that converged was relaxed down both sides, until saddles, or NEBs with no hump, joined the two ends, or a few rounds had run. The lowest hops found are given, with each sort of end in turn. Rates are from harmonic transition-state theory with quantum modes and no thermal expansion, times Skodje and Truhlar's tunnelling factor for a parabolic barrier. A prefactor is one saddle's rate divided by exp(−barrier/kT), so it includes the zero-point energy, which the barrier leaves out. Every method's rate has r²SCAN's prefactor, in which any other mode within 15 cm⁻¹ of zero counts as 15. The modes are the whole cell's, at the lower cutoff. Structures and charges are r²SCAN's. In, Ga and Zn count as bonded to O within 2.65, 2.35 and 2.5 Å, and to H within 2.45, 2.2 and 2.25. A bond to O is broken or made if it passes that by 0.15 Å on both sides. Coordinates are in Å from the O, the vacant site, the H or the middle of two H.", "film's_making": "The film is modelled by 8 cubic, periodic and stoichiometric cells of 168 atoms, with no surface and no hydrogen of their own. A learned potential cooled each from a melt, at 270 K/ps from 1,900 to 700 K, at no pressure. r²SCAN relaxed the cells to zero pressure, though a cube keeps a shear stress of about 1 GPa, and aged them: it put a vacancy (neutral, and +2) or a proton at each O, or a hydride beside each metal atom, relaxed, undid that and relaxed again, and kept any form that was over 0.04 eV lower with no O–O or metal–metal bond. A wider search can still find lower ones. A sputtered or ALD film isn't made so, and its structure may differ.", "known_errors": "At 34 sites r²SCAN's search was repeated with twice the effort and another seed. Of their 50 lowest barriers, 37 stayed within 0.05 eV. The rest moved by a median of 24%, and three several-fold, mostly as the defect began in another form. At the full cutoff and with opposite finite differences, 12 hops' r²SCAN prefactors moved by 0.08 of a decade (root mean square; 20%), but the harmonic approximation itself wasn't tested. Converged again in cells eight times as large, in r²SCAN at the lower cutoff, 61 barriers moved by 0.10 eV (root mean square; 12% of their mean), and most where the defect rearranges the film widely. Nine more had saddles whose filled level lay over r²SCAN's conduction edge or within 0.3 eV of it, and at least four of those ionised. Even with their electrons kept at the defect, the nine fell by 25% on average (17% in HSE06 at those structures), and two by over 75%. At the same structures, 31 r²SCAN barriers differed in VASP by 0.05 eV (root mean square; 6%). Against the RPA at the same structures, 36 barriers of defects with H were on average 12% lower in r²SCAN, and 7 to 8% in HSE06 and DD-PBE0, while HISS's scattered by 12%. For 24 of bare vacancies, the root mean square difference was 5% in HSE06 and DD-PBE0, 10% in r²SCAN and 14% in HISS. ", "lab_check": "We found no measured barrier or rate that is known to be this defect's, so these values are unchecked. Models of films' anneals and transistors' drift that were built on like calculations have missed their tests against measurements.", "cell": {"atoms": "In24 Ga24 Zn24 O96", "side_Å": 13.06, "film's_density_g/cm³": 5.75}, "site": "cell 1, site 158 (In2Zn), an O that was chosen at random, apart from its cell's others", "charges": [{"charge": "+2", "start": {"vacant_O_site_in_the_perfect_film": {"its_metals_(and_how_many_O_each_has)": "Zn at 1.92 Å (4 O), In at 2.07 Å (5 O), In at 2.20 Å (6 O)", "Bader_charge_e": -1.27, "electron's_potential_energy_over_the_mean_at_O_eV": 0.5}}, "search": "12 relaxations at neighbouring places, 21 NEBs and 30 saddles, after pooling with another search in this cell", "hops": [{"hop": "the vacancy moves", "saddles_on_the_way": 1, "film's_change": {"furthest_move": "O by 1.93 Å", "move_over_0.5_Å": "4 O, 1 Ga and 3 Zn", "bonds_broken": "1 Ga–O and 5 Zn–O", "bonds_made": "1 Ga–O and 2 Zn–O"}, "saddle": {"its_unstable_mode_moves_most": "O", "moving_O's_metals": "Zn at 1.95 Å (4 O), In at 2.05 Å (5 O), In at 2.54 Å (6 O)", "atoms_within_3.5_Å_of_the_moving_O_xyz": "O 0.00 0.00 0.00; Zn 0.44 -1.80 -0.61; In 1.13 1.70 -0.10; In -1.78 -1.09 1.46; Zn -2.07 1.48 -0.44; O -0.67 2.71 0.49; O -1.08 -2.62 0.22; O -3.04 -0.12 0.15; O 1.57 1.25 2.29; Zn -0.46 2.05 2.37; O 2.32 -2.12 -0.79; Zn 2.74 -0.09 1.78; O 1.52 2.06 -2.23; O -1.80 0.76 2.84; O 0.14 -2.43 -2.50", "imaginary_wavenumber_cm⁻¹": 43}, "end": {"metals_about_the_emptied_site": "InZn3"}, "end_over_the_start_eV": {"r²SCAN": 0.36, "HSE06": 0.39, "DD-PBE0": 0.39, "HISS": 0.34, "HSE06, relaxed": 0.38}, "barrier_eV": {"r²SCAN": 0.78, "HSE06": 0.87, "DD-PBE0": 0.88, "HISS": 0.9, "HSE06, relaxed": 0.85}, "barrier's_range_across_methods": {"eV": 0.11, "percent_of_their_mean": 13}, "zero-point_change_eV": -0.02, "rates": {"100 °C": {"prefactor_THz": 57.0, "log10_of_the_rate_per_second": {"r²SCAN": 3.2, "HSE06": 2.1, "DD-PBE0": 1.8, "HISS": 1.7, "HSE06, relaxed": 2.2}, "range_in_decades": 1.5}, "250 °C": {"prefactor_THz": 61.0, "log10_of_the_rate_per_second": {"r²SCAN": 6.2, "HSE06": 5.4, "DD-PBE0": 5.3, "HISS": 5.2, "HSE06, relaxed": 5.6}, "range_in_decades": 1.1}, "400 °C": {"prefactor_THz": 63.0, "log10_of_the_rate_per_second": {"r²SCAN": 7.9, "HSE06": 7.3, "DD-PBE0": 7.2, "HISS": 7.1, "HSE06, relaxed": 7.4}, "range_in_decades": 0.8}}}, {"hop": "the vacancy moves", "saddles_on_the_way": 1, "film's_change": {"furthest_move": "O by 2.04 Å", "move_over_0.5_Å": "5 O and 1 Zn", "bonds_broken": "1 Ga–O and 4 Zn–O", "bonds_made": "1 In–O and 1 Zn–O"}, "saddle": {"its_unstable_mode_moves_most": "O", "moving_O's_metals": "Zn at 1.91 Å (4 O), In at 2.07 Å (5 O), Zn at 2.28 Å (4 O)", "atoms_within_3.5_Å_of_the_moving_O_xyz": "O 0.00 0.00 0.00; Zn -0.19 1.88 -0.30; In -0.04 -0.91 1.85; Zn 1.91 -1.17 -0.38; Zn -2.36 -0.68 -0.89; O 0.94 -2.43 0.69; O -1.41 -0.35 -2.48; O -0.01 2.33 -2.26; O 0.10 1.03 3.09; O 1.27 2.94 0.66; O -1.85 2.71 0.15; In 0.13 -1.50 -3.05; O 3.46 0.01 -0.06", "imaginary_wavenumber_cm⁻¹": 134}, "end": {"metals_about_the_emptied_site": "In2Zn"}, "end_over_the_start_eV": {"r²SCAN": 0.35, "HSE06": 0.45, "DD-PBE0": 0.44, "HISS": 0.4, "HSE06, relaxed": 0.44}, "barrier_eV": {"r²SCAN": 0.85, "HSE06": 0.9, "DD-PBE0": 0.92, "HISS": 0.96, "HSE06, relaxed": 0.9}, "barrier's_range_across_methods": {"eV": 0.1, "percent_of_their_mean": 12}, "zero-point_change_eV": -0.01, "rates": {"100 °C": {"prefactor_THz": 19.0, "log10_of_the_rate_per_second": {"r²SCAN": 1.8, "HSE06": 1.1, "DD-PBE0": 0.9, "HISS": 0.4, "HSE06, relaxed": 1.1}, "range_in_decades": 1.4}, "250 °C": {"prefactor_THz": 20.0, "log10_of_the_rate_per_second": {"r²SCAN": 5.1, "HSE06": 4.6, "DD-PBE0": 4.4, "HISS": 4.1, "HSE06, relaxed": 4.6}, "range_in_decades": 1.0}, "400 °C": {"prefactor_THz": 20.0, "log10_of_the_rate_per_second": {"r²SCAN": 6.9, "HSE06": 6.5, "DD-PBE0": 6.4, "HISS": 6.1, "HSE06, relaxed": 6.6}, "range_in_decades": 0.8}}}, {"hop": "the vacancy moves", "saddles_on_the_way": 3, "at_the_highest": "a rearrangement on the way", "film's_change": {"furthest_move": "O by 1.59 Å", "move_over_0.5_Å": "5 O, 1 Ga, 2 In and 1 Zn", "bonds_broken": "3 In–O, 1 Ga–O and 2 Zn–O", "bonds_made": "3 In–O and 1 Ga–O"}, "saddle": {"its_unstable_mode_moves_most": "O", "moving_O's_metals": "Zn at 1.86 Å (4 O), In at 2.00 Å (5 O)", "atoms_within_3.5_Å_of_the_moving_O_xyz": "O 0.00 0.00 0.00; Zn -0.66 -0.55 -1.65; In 1.64 -0.72 0.90; In -1.31 -0.26 2.36; Ga -1.62 2.18 -0.34; O -1.41 1.84 1.46; O -2.34 0.74 -1.28; O 0.12 -1.70 2.23; O 1.69 1.28 2.13; Zn 1.48 2.34 -1.39; O 0.61 0.02 -3.05; O -0.17 3.03 -0.91; Ga 0.11 2.22 2.49; O 2.66 -1.99 -0.54", "imaginary_wavenumber_cm⁻¹": 100}, "end": {"metals_about_the_emptied_site": "InGaZn2"}, "end_over_the_start_eV": {"r²SCAN": 0.96, "HSE06": 1.06, "DD-PBE0": 1.07, "HISS": 1.14, "HSE06, relaxed": 1.06}, "barrier_eV": {"r²SCAN": 1.26, "HSE06": 1.28, "DD-PBE0": 1.29, "HISS": 1.31, "HSE06, relaxed": 1.28}, "barrier's_range_across_methods": {"eV": 0.04, "percent_of_their_mean": 3}, "zero-point_change_eV": 0.0, "other_saddles_that_slow_it": [{"over_r²SCAN's_highest_eV": {"r²SCAN": -0.08, "HSE06": 0.01, "DD-PBE0": 0.02, "HISS": 0.1}, "imaginary_wavenumber_cm⁻¹": 40, "zero-point_change_eV": -0.03, "prefactor_THz": {"100 °C": 21.0, "250 °C": 21.0, "400 °C": 20.0}}], "rates": {"100 °C": {"prefactor_THz": 81.0, "log10_of_the_rate_per_second": {"r²SCAN": -3.3, "HSE06": -4.2, "DD-PBE0": -4.4, "HISS": -5.7, "HSE06, relaxed": -4.1}, "range_in_decades": 2.4}, "250 °C": {"prefactor_THz": 92.0, "log10_of_the_rate_per_second": {"r²SCAN": 1.5, "HSE06": 0.8, "DD-PBE0": 0.7, "HISS": -0.2, "HSE06, relaxed": 0.9}, "range_in_decades": 1.8}, "400 °C": {"prefactor_THz": 98.0, "log10_of_the_rate_per_second": {"r²SCAN": 4.2, "HSE06": 3.6, "DD-PBE0": 3.5, "HISS": 2.8, "HSE06, relaxed": 3.6}, "range_in_decades": 1.4}}, "notes": ["Its rates count the other saddle given too, while the barrier and the prefactor beside them are those of r²SCAN's highest alone. A height over it is from single points at both saddles, as the search left them, with spin tested only at a narrow gap. Relaxed HSE06 takes HSE06's."]}]}, {"charge": "0", "start": {"vacant_O_site_in_the_perfect_film": {"its_metals_(and_how_many_O_each_has)": "Zn at 1.92 Å (4 O), In at 2.07 Å (5 O), In at 2.20 Å (6 O)", "Bader_charge_e": -1.27, "electron's_potential_energy_over_the_mean_at_O_eV": 0.5}, "trapped_electrons": {"of_the_highest_filled_level": "In with 4 O has 22% (and gains 0.71 e), Zn with 3 O has 18% (and gains 0.39 e)", "closest_of_those_metals": "In–Zn at 2.72 Å, against 3.29 in the perfect film"}}, "search": "13 relaxations at neighbouring places, 10 NEBs and 15 saddles", "ionising": "It can give electrons to the conduction band. In r²SCAN the lowest such way found has its top 0.84 eV over the start. That is only an upper bound, and has no rate, since the band lies well over its true edge at this k-point. That way is lower than any hop that was found at this charge, so in r²SCAN it would probably ionise first.", "hops": [{"hop": "the vacancy moves", "saddles_on_the_way": 1, "film's_change": {"furthest_move": "O by 1.94 Å", "move_over_0.5_Å": "2 O", "bonds_broken": "1 In–O and 1 Ga–O", "bonds_made": "2 In–O and 2 Zn–O"}, "saddle": {"its_unstable_mode_moves_most": "O", "moving_O's_metals": "Zn at 2.00 Å (4 O), Zn at 2.04 Å (4 O), Ga at 2.10 Å (4 O)", "atoms_within_3.5_Å_of_the_moving_O_xyz": "O 0.00 0.00 0.00; Zn -1.58 -1.00 0.72; Zn 0.63 1.83 0.66; Ga -0.46 0.99 -1.79; In 0.84 -1.45 -2.06; O 0.88 2.27 -1.27; In 0.87 -0.73 2.56; O 1.82 -2.17 1.38; O -2.22 1.61 -1.59; O -0.96 2.74 1.28; O -1.14 -1.47 2.66; O -3.14 0.37 0.85; O -2.37 -2.26 -0.53; O 0.29 -3.34 -0.98", "imaginary_wavenumber_cm⁻¹": 248}, "end": {"trapped_electrons": {"of_the_highest_filled_level": "In with 4 O has 19% (and gains 0.61 e), Ga with 3 O has 17% (and gains 0.55 e)", "closest_of_those_metals": "In–Ga at 2.60 Å, against 3.18 in the perfect film"}, "metals_about_the_emptied_site": "InGaZn"}, "end_over_the_start_eV": {"r²SCAN": 0.31, "HSE06": 0.35, "DD-PBE0": 0.35, "HISS": 0.38, "HSE06, relaxed": 0.35}, "barrier_eV": {"r²SCAN": 1.35, "HSE06": 1.65, "DD-PBE0": 1.77, "HISS": 2.07, "HSE06, relaxed": 1.65}, "barrier's_range_across_methods": {"eV": 0.72, "percent_of_their_mean": 43}, "zero-point_change_eV": -0.09, "rates": {"100 °C": {"prefactor_THz": 480.0, "log10_of_the_rate_per_second": {"HSE06": -7.5, "DD-PBE0": -9.2, "HISS": -13.3, "HSE06, relaxed": -7.6}, "range_in_decades": 5.8}, "250 °C": {"prefactor_THz": 350.0, "log10_of_the_rate_per_second": {"HSE06": -1.3, "DD-PBE0": -2.5, "HISS": -5.4, "HSE06, relaxed": -1.4}, "range_in_decades": 4.1}, "400 °C": {"prefactor_THz": 300.0, "log10_of_the_rate_per_second": {"HSE06": 2.2, "DD-PBE0": 1.2, "HISS": -1.0, "HSE06, relaxed": 2.1}, "range_in_decades": 3.2}}, "notes": ["At the saddle, in r²SCAN, the highest filled level lies over the conduction edge or within 0.3 eV of it, so in a larger cell the band may take its electrons.", "At the saddle, in DD-PBE0 and HISS, two electrons are unpaired, though the structure was found without spin."]}]}], "note_on_the_runs": "A run of rough relaxations has up to four, with the time of all and the steps of the longest.", "run_times": ["rough r²SCAN relaxations of a search, in our DFT code, 7 runs (167 atoms): 41 to 494 s each on 8 vCPUs (AMD EPYC, Intel Xeon).", "rough r²SCAN bands, with their saddles and descents, in our DFT code, 31 runs (167 atoms): 196 to 2,202 s each on 8 vCPUs (AMD EPYC, Intel Xeon).", "a rough r²SCAN saddle and its descents, in our DFT code (167 atoms): 522 s on 4 vCPUs (AMD EPYC 9755).", "r²SCAN saddle search and single point, in our DFT code, 5 runs (167 atoms): 232 to 515 s each on 8 vCPUs (AMD EPYC, AMD EPYC 9755).", "single points in HSE06, DD-PBE0, HISS, with the search for lower states, in our DFT code, 3 runs (167 atoms): 38 to 49 s each on one H100.", "HSE06 saddle search and single point, in our DFT code (167 atoms): 32 s on one H100.", "r²SCAN relaxation and single point, in our DFT code, 4 runs (167 atoms): 256 to 270 s each on 8 vCPUs (AMD EPYC, AMD EPYC 9755).", "HSE06 relaxation and single point, in our DFT code (167 atoms): 23 s on one H100.", "the whole cell's rough r²SCAN force constants, by finite differences, in our DFT code, 5 runs (167 atoms): 174 to 199 s each on one H200.", "the whole cell's rough r²SCAN force constants, by finite differences, in our DFT code, 2 runs (167 atoms): 175 to 199 s each on one H100.", "single points in HSE06, DD-PBE0, HISS, with the search for lower states, in our DFT code, 5 runs (167 atoms): 40 to 251 s each on one H200.", "HSE06 saddle search and single point, in our DFT code, 3 runs (167 atoms): 30 to 32 s each on one H200.", "HSE06 relaxation and single point, in our DFT code, 3 runs (167 atoms): 20 to 22 s each on one H200.", "single points in r²SCAN, HSE06, DD-PBE0, HISS, with the search for lower states, in our DFT code, 2 runs (167 atoms): 46 to 60 s each on one H100."]}